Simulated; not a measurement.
{"formula": "NiGe4", "space_group": "I4/mmm", "property": "orbital make-up of the electronic states", "method": {"name": "r²SCAN, with Löwdin's projections of the states", "program": "our DFT code", "known_error": "In our tests on 61 crystals, our DFT code and VASP agreed within 0.05 eV on a centre and 1 point on a share nine times in ten, but another choice of orbitals often changes a share by 10 to 60% of itself, and typically moves a centre by 0.1 eV, or by 0.3 for an early metal's d and 0.7 for a metal's p."}, "notes": ["Our DFT code projects the states on free atoms' orbitals, made orthogonal by Löwdin's method, and our own script averages over energy, so counts and shares are approximate.", "A shell's centre is the mean energy of the middle 80% of its filled states, over all its element's atoms, and its marks are the means around their 10% and 90% points. Its count includes its share of the bonds, so a formally empty shell has one too.", "Energies are from the Fermi level, and states are counted down to −12 eV, or −17 for Ge 4s and Ge 4p. A shell may have gaps between its marks, so its centre is a mean and needn't be a level. Weight in a distant band can pull a mark far out, and the centre too.", "Densities of states are of both spins, and are converged to about 5%, except beside narrow peaks and in dips. Those at the Fermi level are averaged over about 0.1 eV, so beside a steep edge they take in its tail.", "The rest of the states lies in shells that aren't named, such as most elements' outer s, or in no orbital, as between the atoms. Most metals' empty p shells aren't projected on, so their neighbours' counts and shares take in part of that weight."], "caution": "The crystal's structure or ground state is in some doubt; see the notes after the results.", "values": {"filled_shells": {"Ni 3d": {"electrons_per_atom": 8.9, "centre_eV": -2.82, "lower_mark_eV": -4.5, "upper_mark_eV": -1.3}, "Ge 4s": {"electrons_per_atom": 1.5, "centre_eV": -8.73, "lower_mark_eV": -12.1, "upper_mark_eV": -2.8}, "Ge 4p": {"electrons_per_atom": 2.6, "centre_eV": -4.27, "lower_mark_eV": -9.8, "upper_mark_eV": -1.1}}, "states_at_the_fermi_level_per_eV_per_atom": 0.39, "mean_states_per_eV_per_atom_in_ranges_from_the_fermi_level": {"−1.5 to 0 eV": 0.39, "−0.3 to 0 eV": 0.35, "0 to 0.3 eV": 0.47, "0 to 1.5 eV": 0.42}, "shares_at_the_fermi_level_percent": {"Ge 4p": 56, "Ni 3d": 23, "Ge 4s": 17, "the rest": 4}, "states_at_the_fermi_level_per_eV_per_atom_of_its_element": {"Ni 3d": 0.44, "Ge 4s": 0.083, "Ge 4p": 0.27}}, "structure": {"cell": {"a": 3.954, "c": 10.934}, "sites": [["Ni", "2a", 0, 0, 0], ["Ge", "8g", 0, 0.5, 0.1331]], "relaxed_in": "r²SCAN", "starting_structure": "a guess, made by putting other elements into a known structure and scaling its cell"}, "ground_state": {"method": "r²SCAN", "program": "our DFT code", "energy_above_hull_meV_per_atom": 194, "magnetic_order": "none"}, "notes_on_the_results": {"notes": ["Within 1.5 eV of the Fermi level the density of states, per eV and atom and averaged over about 0.1 eV, is highest (0.54) at −0.85 eV. Within 1.5 eV of the Fermi level it is lowest (0.31) at −0.45 eV.", "The remaining notes are on the crystal's structure and ground state.", "The crystal's relaxation moved far from the starting structure.", "The crystal's relaxation began in space group Ccce with 10 atoms in the primitive cell, and ended within 0.03 Å of the higher symmetry of space group I4/mmm."]}, "run_times": {"this_property": ["Our DFT code, r²SCAN single point with density of states (5 atoms, 10×10×10 k-mesh, 18×18×18 k-mesh for the density of states): 10 s on 16 vCPUs (AMD EPYC)."]}}